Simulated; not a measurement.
{"series": "The 180° wall on (10-10), the zigzag inversion boundary IDB*, in AlN, with Hf in place of Al, with a charge of +1, at (0.333, 0.667, 0) of the non-polar parent's cell", "what_changes": "the cell's width", "about": "These values are gathered from the members' own records, and the series may have further members that aren't given here. A pair of members is compared in the methods that have both. The methods disagree on it if two put it in opposite orders, each by more than any stated margin, and it's otherwise too close to tell if one is within that margin. Signs are counted likewise. A percentage is null where the mean size is within the margin. Agreement between methods doesn't show that they're right.", "quantities": [{"quantity": "the defect's binding energy to the wall, in eV", "methods_and_checks": ["Plane-wave PAW DFT at 0 K in the DFT code. The structures are r²SCAN+rVV10's, and the other methods are single points on those, scaled to their own lattices. No measured binding energy was found. In cells of 1.5 to 2.25 times the area, those of 54 cases in wurtzites changed on average by 7% of their mean size (one more took another form), three in PbTiO₃ by 27% and nine in HfO₂ by 23%."], "members": [{"member": "one defect to 93 Å²", "r²SCAN+rVV10": 0.022, "r²SCAN": 0.023, "PBEsol": 0.035, "LDA": 0.032, "HSE06": 0.03}, {"member": "one defect to 185 Å²", "r²SCAN+rVV10": 0.018, "r²SCAN": 0.019, "PBEsol": 0.031, "LDA": 0.029, "HSE06": 0.026}], "agreement": {"margin": 0.02, "all methods": {"on_each_member's_sign": {"agree": 1, "disagree": 0, "too_close_to_tell": 1}, "on_each_pair's_order": {"agree": 0, "disagree": 0, "too_close_to_tell": 1}}, "r²SCAN against r²SCAN+rVV10": {"on_each_member's_sign": {"agree": 1, "disagree": 0, "too_close_to_tell": 1}, "on_each_pair's_order": {"agree": 0, "disagree": 0, "too_close_to_tell": 1}, "mean_difference": 0.001, "mean_absolute_difference_as_percent_of_the_mean_size": null, "mean_absolute_difference_in_changes_between_members_as_percent_of_their_mean_size": null}, "PBEsol against r²SCAN+rVV10": {"on_each_member's_sign": {"agree": 1, "disagree": 0, "too_close_to_tell": 1}, "on_each_pair's_order": {"agree": 0, "disagree": 0, "too_close_to_tell": 1}, "mean_difference": 0.013, "mean_absolute_difference_as_percent_of_the_mean_size": null, "mean_absolute_difference_in_changes_between_members_as_percent_of_their_mean_size": null}, "LDA against r²SCAN+rVV10": {"on_each_member's_sign": {"agree": 1, "disagree": 0, "too_close_to_tell": 1}, "on_each_pair's_order": {"agree": 0, "disagree": 0, "too_close_to_tell": 1}, "mean_difference": 0.0105, "mean_absolute_difference_as_percent_of_the_mean_size": null, "mean_absolute_difference_in_changes_between_members_as_percent_of_their_mean_size": null}, "HSE06 against r²SCAN+rVV10": {"on_each_member's_sign": {"agree": 1, "disagree": 0, "too_close_to_tell": 1}, "on_each_pair's_order": {"agree": 0, "disagree": 0, "too_close_to_tell": 1}, "mean_difference": 0.008, "mean_absolute_difference_as_percent_of_the_mean_size": null, "mean_absolute_difference_in_changes_between_members_as_percent_of_their_mean_size": null}}}, {"quantity": "the barrier of the step through the defect, as the mean of its two directions, less the clean wall's, in eV", "methods_and_checks": ["Plane-wave PAW DFT at 0 K in the DFT code. The structures are r²SCAN+rVV10's, and the other methods are single points on those, scaled to their own lattices. These barriers are for a periodic cell, and none has been checked against a measurement. In AlN eight defects' effects on one changed by 100% of their mean size, on average, in a cell of twice the area. The wall was held flat, so that all the rows of atoms in one plane reverse together. A wall that moves row by row meets lower barriers."], "members": [{"member": "one defect to 93 Å²", "r²SCAN+rVV10": -0.238, "r²SCAN": -0.241, "PBEsol": -0.239, "LDA": -0.247, "HSE06": -0.249}, {"member": "one defect to 185 Å²", "r²SCAN+rVV10": -0.478, "r²SCAN": -0.481, "PBEsol": -0.459, "LDA": -0.472, "HSE06": -0.494}], "agreement": {"margin": 0.02, "all methods": {"on_each_member's_sign": {"agree": 2, "disagree": 0}, "on_each_pair's_order": {"agree": 1, "disagree": 0}}, "r²SCAN against r²SCAN+rVV10": {"on_each_member's_sign": {"agree": 2, "disagree": 0}, "on_each_pair's_order": {"agree": 1, "disagree": 0}, "mean_difference": -0.003, "mean_absolute_difference_as_percent_of_the_mean_size": 0.8, "mean_absolute_difference_in_changes_between_members_as_percent_of_their_mean_size": 0.0}, "PBEsol against r²SCAN+rVV10": {"on_each_member's_sign": {"agree": 2, "disagree": 0}, "on_each_pair's_order": {"agree": 1, "disagree": 0}, "mean_difference": 0.009, "mean_absolute_difference_as_percent_of_the_mean_size": 2.8, "mean_absolute_difference_in_changes_between_members_as_percent_of_their_mean_size": 8.3}, "LDA against r²SCAN+rVV10": {"on_each_member's_sign": {"agree": 2, "disagree": 0}, "on_each_pair's_order": {"agree": 1, "disagree": 0}, "mean_difference": -0.0015, "mean_absolute_difference_as_percent_of_the_mean_size": 2.1, "mean_absolute_difference_in_changes_between_members_as_percent_of_their_mean_size": 6.3}, "HSE06 against r²SCAN+rVV10": {"on_each_member's_sign": {"agree": 2, "disagree": 0}, "on_each_pair's_order": {"agree": 1, "disagree": 0}, "mean_difference": -0.0135, "mean_absolute_difference_as_percent_of_the_mean_size": 3.8, "mean_absolute_difference_in_changes_between_members_as_percent_of_their_mean_size": 2.1}}}, {"quantity": "the highest climb to pass the defect, in the harder direction, less the clean wall's barrier, in eV", "methods_and_checks": ["Plane-wave PAW DFT at 0 K in the DFT code. The structures are r²SCAN+rVV10's, and the other methods are single points on those, scaled to their own lattices. These barriers are for a periodic cell, and none has been checked against a measurement. In AlN eight defects' effects on one changed by 100% of their mean size, on average, in a cell of twice the area. The wall was held flat, so that all the rows of atoms in one plane reverse together. A wall that moves row by row meets lower barriers."], "members": [{"member": "one defect to 93 Å²", "r²SCAN+rVV10": 0.082, "r²SCAN": 0.081, "PBEsol": 0.088, "LDA": 0.087, "HSE06": 0.084}, {"member": "one defect to 185 Å²", "r²SCAN+rVV10": 0.018, "r²SCAN": 0.019, "PBEsol": 0.032, "LDA": 0.029, "HSE06": 0.026}], "agreement": {"margin": 0.02, "all methods": {"on_each_member's_sign": {"agree": 1, "disagree": 0, "too_close_to_tell": 1}, "on_each_pair's_order": {"agree": 1, "disagree": 0}}, "r²SCAN against r²SCAN+rVV10": {"on_each_member's_sign": {"agree": 1, "disagree": 0, "too_close_to_tell": 1}, "on_each_pair's_order": {"agree": 1, "disagree": 0}, "mean_difference": 0.0, "mean_absolute_difference_as_percent_of_the_mean_size": 2.0, "mean_absolute_difference_in_changes_between_members_as_percent_of_their_mean_size": 3.1}, "PBEsol against r²SCAN+rVV10": {"on_each_member's_sign": {"agree": 1, "disagree": 0, "too_close_to_tell": 1}, "on_each_pair's_order": {"agree": 1, "disagree": 0}, "mean_difference": 0.01, "mean_absolute_difference_as_percent_of_the_mean_size": 20.0, "mean_absolute_difference_in_changes_between_members_as_percent_of_their_mean_size": 12.5}, "LDA against r²SCAN+rVV10": {"on_each_member's_sign": {"agree": 1, "disagree": 0, "too_close_to_tell": 1}, "on_each_pair's_order": {"agree": 1, "disagree": 0}, "mean_difference": 0.008, "mean_absolute_difference_as_percent_of_the_mean_size": 16.0, "mean_absolute_difference_in_changes_between_members_as_percent_of_their_mean_size": 9.4}, "HSE06 against r²SCAN+rVV10": {"on_each_member's_sign": {"agree": 1, "disagree": 0, "too_close_to_tell": 1}, "on_each_pair's_order": {"agree": 1, "disagree": 0}, "mean_difference": 0.005, "mean_absolute_difference_as_percent_of_the_mean_size": 10.0, "mean_absolute_difference_in_changes_between_members_as_percent_of_their_mean_size": 9.4}}}]}